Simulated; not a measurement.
{"title": "Diffusion of Ti through tetragonal Mo₂N, as an interstitial", "series": ["Guests in tetragonal Mo₂N, between the sites", "Ti in conducting nitrides, between the sites"], "method": "Plane-wave PAW DFT in our DFT code, in a neutral periodic cell of the ideal crystal, of fixed size, at 0 K, with no zero-point energy or spin–orbit coupling. The learned potential PET-OMat-S 1.0 proposed starting structures, and gives none of the values. r²SCAN relaxed them with quicker settings: a 2×2×2 k-mesh, a smearing of 0.2 eV, coarser grids, larger cores for a host's late metals, and plane waves that fade out around 390 eV. r²SCAN's energies are single points at those structures, on a 6×6×6 mesh (interpolated from a coarser one) with that cutoff at 510 eV and a search for lower electronic and magnetic states, and are extrapolated from a smearing of 0.1 eV to none. PBEsol, RPBE and optB86b-vdW gave single points on the coarse mesh, with spin only where r²SCAN has moments and with those structures stretched to each one's own lattice, and take r²SCAN's correction for the mesh. HSE06 did likewise at r²SCAN's lattice, for r²SCAN's lowest form and highest saddle alone, though a hybrid on so coarse a mesh is unreliable in a conductor.", "search": "The potential found 35 forms and tried 215 paths between them. r²SCAN then made 34 relaxations, screened the saddles that could matter by single points, and made 22 climbing-image elastic bands, from bent starts. No saddle's vibrations were calculated. The search lets the guest push out a host atom that stays near, but adds no other defect to the ideal crystal. This is diffusion through the perfect lattice, while in a real film grain boundaries are often much faster.", "definitions": "The migration barrier is the highest saddle of the lowest path found on which the guest can travel without end, over the defect's lowest form. The highest saddle over the guest's own element is the solution energy plus the barrier. The guest comes from hexagonal close-packed Ti. A relaxation volume is by how much the defect would swell the crystal at a fixed shape (which the bulk modulus also assumes), and directions are on the conventional cell's three axes.", "known_errors": "Interstitials' barriers in compounds haven't been checked against measurements. In tests, a final mesh 1.6 times as dense moved 9 barriers by 0.01 eV on average (0.4% of their size, and 0.03 eV at most), and 21 vacancies' formation energies by 0.03 eV on average (1.4% of their size, and 0.13 eV at most). Cells of twice the size moved 14 barriers by 0.09 eV on average (3.0% of their size, and 0.39 eV at most), and 12 vacancies' formation energies by 0.07 eV on average (2.3% of their size, and 0.29 eV at most). VASP in our DFT code's place moved 7 barriers by 0.01 eV on average (0.3% of their size, and 0.02 eV at most), and 4 vacancies' formation energies by 0.01 eV on average (0.3% of their size, and 0.02 eV at most). The search can miss a lower path or form. Of 53 routes that a test searched again, twice as hard and with other potentials, 4 ended with a saddle or a resting form over 0.1 eV lower, and 2 with one that much higher, by up to 23% of the barrier. ", "doubts": ["Some of these results are doubtful; see the notes after them."], "host": {"name": "tetragonal Mo₂N", "structure": "β-Mo₂N type, which is rock salt with ordered vacancies on half the nitrogen sites", "space_group": "I4_1/amd (141)", "r²SCAN lattice constants, Å": [4.254, 4.254, 7.929], "r²SCAN bulk modulus, GPa": 318, "supercell": "96 sites, at least 11.63 Å from their images", "formation energy, eV per atom": {"r²SCAN": -0.32, "PBEsol": -0.41, "RPBE": -0.14, "optB86b-vdW": -0.39}, "r²SCAN mean Bader charges, e": {"Mo": 0.79, "N": -1.57}}, "values": {"migration barrier, eV": {"r²SCAN": 0.36, "PBEsol": 0.35, "RPBE": 0.31, "optB86b-vdW": 0.32, "HSE06": 0.49}, "solution energy, eV": {"r²SCAN": 4.52, "PBEsol": 4.61, "RPBE": 4.32, "optB86b-vdW": 4.39}, "highest saddle over the guest's own element, eV": {"r²SCAN": 4.88, "PBEsol": 4.96, "RPBE": 4.63, "optB86b-vdW": 4.71}, "directions": "That barrier is for travel along [1 0 0] or any equivalent.", "migration barrier in all three dimensions, eV": {"r²SCAN": 0.62, "PBEsol": 0.53, "RPBE": 0.58, "optB86b-vdW": 0.53}, "agreement": "r²SCAN, PBEsol, RPBE and optB86b-vdW put the migration barrier from 0.31 to 0.36 eV, a spread of 14% of r²SCAN's value."}, "rates": {"about": "Each is log₁₀ of a rate in s⁻¹, as ν exp(−E/kT) with that functional's energy. ν is 2 THz, the frequency in a sine-shaped well of the limiting hop's r²SCAN height, length and mass. That leaves out the entropy and the number of equivalent hops, which can add two or more decades, and an error of 0.1 eV is 0.75 decades at 400 °C.", "one interstitial's passages over the highest saddle": {"100 °C": {"r²SCAN": 7.5, "PBEsol": 7.6, "RPBE": 8.1, "optB86b-vdW": 7.9}, "400 °C": {"r²SCAN": 9.6, "PBEsol": 9.7, "RPBE": 10.0, "optB86b-vdW": 9.9}, "800 °C": {"r²SCAN": 10.6, "PBEsol": 10.7, "RPBE": 10.9, "optB86b-vdW": 10.8}}}, "the lowest form, in r²SCAN": {"form": "The guest lies off the sites, 0.7 Å from the nearest. Empty or shared sites: Mo (0.7 Å from the guest), Mo (3.5 Å from the guest). An atom of Mo (2.3 Å from the guest) lies off the sites, 2.16 Å from an atom of N. An atom of Mo (4.2 Å from the guest) lies off the sites, 2.04 Å from an atom of N.", "guest's nearest atoms' distances, Å": {"N": [2.0, 2.08, 2.23], "Mo": [2.28, 2.45]}, "guest's Bader charge, e": 1.26, "guest's Bader volume, Å³": 8.7, "guest's moment, μB": 0.0, "relaxation volume, Å³": 19.6, "atoms around the guest (x y z from it, Å)": "N 0.55 -0.14 1.92; N 0.51 2.01 -0.18; N 0.60 -2.13 -0.30; Mo 2.02 -0.56 -0.90; Mo -1.67 -0.18 1.78; Mo -1.61 2.11 -0.23; Mo -1.64 -0.12 -2.25; Mo -1.57 -2.33 -0.16; Mo 0.59 2.01 1.89; Mo 0.54 -2.27 1.78; Mo 0.64 1.99 -2.27; Mo 2.67 -0.14 1.66; Mo 2.67 2.06 -0.23; Mo 0.55 -2.32 -2.43; N -1.51 2.00 -2.31"}, "the highest saddle, in r²SCAN": {"on a hop in which": "an atom of Mo moves 1.81 Å and an atom of Mo moves 1.22 Å", "guest's nearest atoms' distances, Å": {"N": [1.96, 2.01, 2.29], "Mo": [2.25]}, "guest's Bader charge, e": 1.3, "guest's Bader volume, Å³": 8.6, "guest's moment, μB": 0.0, "relaxation volume, Å³": 19.9, "atoms around the guest (x y z from it, Å)": "N -0.28 -0.27 -1.92; N -0.27 1.97 0.35; Mo -0.62 -0.95 1.94; N -0.29 -2.25 0.27; Mo -0.27 1.84 -1.75; Mo 1.95 -0.22 -1.68; Mo 1.91 1.98 0.27; Mo -2.41 -0.21 -1.59; Mo -0.30 -2.36 -1.76; Mo 2.00 -0.20 2.19; Mo 1.85 -2.38 0.28; Mo -2.40 1.87 0.11; Mo -0.31 1.88 2.46; Mo -2.42 -2.33 0.24"}, "path": {"about": "Energies here are r²SCAN's with the quicker settings, over form A, which is the lowest with the final ones. These hops can be repeated without end, and each round advances the guest by 2.13 Å along [1 0 0] on average.", "forms": {"A": {"energy, eV": 0.0, "form": "The guest lies off the sites, 0.7 Å from the nearest. Empty or shared sites: Mo (0.7 Å from the guest), Mo (3.5 Å from the guest). An atom of Mo (2.3 Å from the guest) lies off the sites, 2.16 Å from an atom of N. An atom of Mo (4.2 Å from the guest) lies off the sites, 2.04 Å from an atom of N."}, "B": {"energy, eV": 0.14, "form": "The guest lies off the sites, 0.97 Å from the nearest. Empty or shared sites: Mo (1.0 Å from the guest), Mo (3.7 Å from the guest). An atom of Mo lies off the sites, 2.21 Å from the guest. An atom of Mo (4.4 Å from the guest) lies off the sites, 2.04 Å from an atom of N."}, "C": {"energy, eV": 0.28, "form": "The guest lies off the sites, 0.92 Å from the nearest. Empty or shared site: Mo (0.9 Å from the guest). An atom of Mo lies off the sites, 2.29 Å from the guest."}, "D": {"energy, eV": 0.08, "form": "The guest lies off the sites, 1.43 Å from the nearest. Empty or shared sites: Mo (1.4 Å from the guest), Mo (1.4 Å from the guest). An atom of Mo (2.2 Å from the guest) lies off the sites, 2.05 Å from an atom of N. An atom of Mo (2.2 Å from the guest) lies off the sites, 2.05 Å from an atom of N."}, "E": {"energy, eV": 0.15, "form": "The guest is on a site of Mo, 0.33 Å from its centre. Empty or shared site: Mo (3.2 Å from the guest). An atom of Mo (2.4 Å from the guest) lies off the sites, 2.03 Å from an atom of N. An atom of Mo (4.5 Å from the guest) lies off the sites, 2.13 Å from an atom of N."}}, "hops": [{"from": "A", "to": "B", "in which": "an atom of Mo moves 0.51 Å and an atom of N moves 0.45 Å", "top, eV": 0.14}, {"from": "B", "to": "C", "in which": "an atom of Mo moves 1.0 Å", "top, eV": 0.37}, {"from": "C", "to": "D", "in which": "the guest moves 1.1 Å", "top, eV": 0.37}, {"from": "D", "to": "C", "in which": "the guest moves 1.1 Å", "top, eV": 0.37}, {"from": "C", "to": "B", "in which": "an atom of Mo moves 1.0 Å", "top, eV": 0.37}, {"from": "B", "to": "A", "in which": "an atom of Mo moves 0.51 Å and an atom of N moves 0.45 Å", "top, eV": 0.14}, {"from": "A", "to": "E", "in which": "an atom of Mo moves 1.81 Å and an atom of Mo moves 1.22 Å", "top, eV": 0.39}, {"from": "E", "to": "E", "in which": "an atom of Mo moves 0.82 Å", "top, eV": 0.36}, {"from": "E", "to": "A", "in which": "an atom of Mo moves 1.81 Å and an atom of Mo moves 1.22 Å", "top, eV": 0.39}]}, "notes_on_the_results": {"doubts": ["With the quicker settings the perfect supercell distorts by itself, and gains 0.18 eV. Its defects may distort it differently, so their energies are uncertain by about that much.", "In r²SCAN this ideal crystal would gain by forming vacancies at any chemical potentials, so a real one probably differs from it, and nothing is given for an equilibrium.", "The search stopped with hops still untried that might give a lower path."]}, "run_times": ["r²SCAN relaxation of the perfect supercell, in our DFT code (96 atoms): 57 s on 16 vCPUs (AMD EPYC).", "r²SCAN single points at the full cutoff, on the fine mesh with a search for lower electronic states, and on the coarse mesh, in our DFT code, 7 runs (96 to 97 atoms): 652 to 1,244 s each on 16 vCPUs (AMD EPYC).", "single points in PBEsol, RPBE, optB86b-vdW, in our DFT code, 2 runs (96 to 97 atoms): 130 to 623 s each on 8 vCPUs (AMD EPYC).", "relaxations of a reference crystal or molecule in each functional, in our DFT code, 8 runs (1 to 6 atoms): 6 to 93 s each on 8 vCPUs (AMD EPYC).", "a search for forms and paths with the learned potential PET-OMat-S 1.0, which only proposes structures (97 atoms): 2,831 s on 8 vCPUs (AMD EPYC).", "a stretch of the search for the lowest path, which is many r²SCAN relaxations and elastic bands, in our DFT code, 6 runs (97 atoms): 3 to 3,227 s each on 16 vCPUs (AMD EPYC).", "single points in HSE06, in our DFT code (97 atoms): 1,073 s on 32 vCPUs (Intel Xeon)."]}